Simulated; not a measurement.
{"reaction": "SiH(CH3)3 + N2H4 → Si(CH3)3(NHNH2) + H2", "what": "Protolysis in the gas: the NH2NH of N2H4 takes the place of H on Si, and that leaves with its H.", "about": "One reaction of two uncharged molecules in the gas. The first is a precursor for atomic layer or chemical vapour deposition, a fragment of one or the product of its earlier exchanges, and the other a co-reactant, etchant, by-product or radical that it may meet. Such reactions run where doses overlap, and are only analogues of those on a surface. The reaction was listed by rule, so the same pair may react faster in another way, and its molecules may never have been made. Each is taken as a monomer, though some, such as BH3 and many of Al's, dimerise. Formulas show which atoms are joined, and no multiple bonds.", "method": {"program": "PySCF 2.15.1, in Gaussian basis sets with density fitting. Elements beyond Kr have scalar-relativistic core potentials, and lighter ones no relativity.", "search": "The learned potential OrbMol-v2 searched each molecule's shapes, conformers and spins. It sought the path from random guesses with the bonds half made, and by drawing the free molecules together, and followed each saddle down on both sides. Isomers of one complex are taken to interconvert freely.", "structures": "The lowest few forms of each molecule and the lowest path's saddles were relaxed in ωB97X-D3(BJ), in def2-TZVP with def2-SVP on C and H. So were that path's intermediates, and the reactants' complex and the deepest one where the potential binds them by over 34 kJ/mol, in one whole spin. That functional also gave the harmonic vibrations (by finite differences), the dipoles, the Mayer bond orders and the Hirshfeld charges, whose free atoms are spherical, spin-restricted Hartree–Fock ones.", "energies": "Single points on those structures in def2-TZVPD, with no counterpoise correction. ωB97M-V is the main method, and each molecule has the spin that is lowest in it. Open shells are unrestricted, and so is a singlet saddle, pair's complex or molecule with a partly filled d shell, where ωB97X-D3(BJ) finds that lower. Those states were tested for stability only in that functional, from which the others start. The d⁰ molecules of Cr, Ru and Os were tested too, unless a doubt says otherwise, but are taken as open shells only where all four functionals prefer that by 8 kJ/mol or more, since exact exchange favours it. Other singlet molecules are restricted and untested. r²SCAN has no exact exchange, and usually puts barriers too low. Spin–orbit coupling is left out, but for the levels of free O, OH and halogen atoms, which are from separate first-order PBE0 runs in our DFT code.", "CCSD(T)": "On restricted Hartree–Fock orbitals with a frozen core, in def2-TZVPP, plus MP2's change on going to def2-QZVPP. It isn't extrapolated to a complete basis. Transition metals' outer s and p shells, and the d shells of Ga to Br and In to I, are correlated in these valence bases with no counterpoise correction, which overbinds their saddles and complexes (by up to 26 kJ/mol, or 39%, in a few tests in MP2).", "thermal_terms": "Ideal gases at 1 bar, of rigid rotors with unscaled harmonic vibrations, each in one conformer. The entropy of modes under about 100 cm⁻¹ is damped by Grimme's formula. All the methods share these terms.", "rates": "Transition-state theory from the free reactants over each saddle, with Eckart's tunnelling. That is in series with their meeting, as hard spheres 5 Å across, and with the products' parting, by detailed balance with such a meeting (or for a single product, with its falling apart at kT/h). They're forward rates, in the limit of high pressure, with any complex in a steady state. An error of 10 kJ/mol changes one eightfold at 300 °C. The shared entropies' error can be tenfold too, and isn't in the spread."}, "known_errors": ["Against measurements on small molecules, ωB97M-V missed three of our five marks. Its reaction enthalpies are off by 7 kJ/mol on average (8%) in 27 cases with no transition metal, which passed, and by 20 (24%) in 14 with one, which missed. Its 16 rates of abstraction are off threefold on average, which passed. Its 12 other rates are off twentyfold, and their changes between like cases by 106%, which missed. The worst are its only two of transition metals: Ti(NMe2)4 with NH3 is ten million times too slow, for no known reason, and Fe(CO)4 with H2, which changes spin, 20,000 times too fast. Its 20 activation energies are off by 7 kJ/mol (42%), which missed. In that order CCSD(T), which lacks that Ti case, is off by 6%, 16%, elevenfold, eightfold and 21%. Four more cases have no calculated rate. Nearly all the rates are of silanes and germanes, and none is of Mo, W, Ru, Rh or Ir, nor of an exchange between centres, a silylation, an addition to an oxo or a transfer of O.", "In 47 random cases with a rate, most of them small, a separate search from other random starts gave one over ten times higher in 1 (2%), by 300,000 times, and over ten times lower in 2.", "DFT refines only the potential's lowest saddle for a stage, unless that fails. "], "molecules": {"SiH(CH3)3": {"spin": "singlet", "reacting_bonds": ["Si–H 1.49 Å, order 0.94"], "charges_e": ["Si +0.36"], "dipole_D": 0.64, "symmetry_number": 3}, "N2H4": {"spin": "singlet", "reacting_bonds": ["H–N 1.02 Å, order 0.99"], "dipole_D": 2.04, "symmetry_number": 2}, "Si(CH3)3(NHNH2)": {"spin": "singlet", "reacting_bonds": ["Si–N 1.74 Å, order 1.08; summed over that group's 2 donor atoms, 1.11"], "charges_e": ["Si +0.41"], "dipole_D": 1.66, "symmetry_number": 1}, "H2": {"spin": "singlet", "reacting_bonds": ["H–H 0.76 Å, order 1.00"], "dipole_D": 0.0, "symmetry_number": 2}}, "reaction_enthalpy_at_298_K_kJ_mol": {"ωB97M-V": -50.7, "PW6B95-D3(BJ)": -47.0, "PBE0-D3(BJ)": -44.8, "r²SCAN-D4": -52.7, "CCSD(T)": -49.5, "range": "7.9 kJ/mol, 16% of their mean size", "signs": "agree"}, "of_which_zero_point_kJ_mol": -21.4, "reaction_entropy_at_298_K_J_mol_K": -28.1, "ωB97M-V_reaction_free_energy_at_1_bar_kJ_mol": {"100 °C": -40.1, "200 °C": -37.7, "300 °C": -35.6, "400 °C": -33.8}, "paths": [{"whole_spin": "singlet", "tries": 160, "path": "The lowest found. A lower one may exist.", "stages": [{"saddle_between": "the reactants' complex and the products' complex, by descents on the potential, whose saddle is like this one", "imaginary_mode_cm-1": "1062i", "enthalpy_over_the_free_reactants_at_298_K_kJ_mol": {"ωB97M-V": 161.2, "PW6B95-D3(BJ)": 164.2, "PBE0-D3(BJ)": 151.5, "r²SCAN-D4": 148.5, "CCSD(T)": 169.4, "range": "20.9 kJ/mol, 13% of their mean size", "signs": "agree"}, "of_which_zero_point_kJ_mol": -7.5, "entropy_at_298_K_J_mol_K": -158.8, "parting": ["Si–H 1.99 Å, order 0.47", "H–N 1.14 Å, order 0.57"], "forming": ["Si–N 1.91 Å, order 0.68; summed over that group's 2 donor atoms, 0.73", "H–H 1.24 Å, order 0.39"], "other_bonds_between_the_two": ["Si–H 2.04 Å, order 0.17"], "charge_on_the_first_reactants_atoms_e": -0.18, "structure_Å": "C 0.00 0.00 0.00; H -0.51 -0.97 0.06; H 0.54 0.14 0.95; H 0.75 -0.02 -0.81; Si -1.23 1.39 -0.25; H -2.25 0.54 1.24; C -2.80 1.13 -1.23; H -2.63 1.28 -2.31; H -3.57 1.85 -0.91; H -3.21 0.12 -1.06; C -0.28 2.64 -1.33; H -0.08 2.20 -2.32; H -0.84 3.58 -1.51; H 0.70 2.92 -0.89; N -1.31 2.53 1.28; H -0.44 2.90 1.66; H -1.77 1.58 1.71; N -2.30 3.57 1.25; H -3.19 3.12 1.43; H -2.34 3.93 0.30"}]}], "rates": {"°C": [100, 200, 300, 400], "log10_rate_constant_cm3_per_molecule_and_s": {"ωB97M-V": [-37.0, -32.2, -29.0, -26.7], "PW6B95-D3(BJ)": [-37.4, -32.5, -29.3, -27.0], "PBE0-D3(BJ)": [-35.6, -31.1, -28.1, -26.0], "r²SCAN-D4": [-35.2, -30.8, -27.8, -25.8], "CCSD(T)": [-38.1, -33.1, -29.7, -27.4], "range": [2.9, 2.3, 1.9, 1.6]}, "ωB97M-V_log10_chance_per_collision": [-27.6, -22.9, -19.8, -17.5], "ωB97M-V_limited_at_300_°C_by": "a saddle", "ωB97M-V_tunnelling_factor_at_the_highest_saddle": [2.3, 1.6, 1.4, 1.3]}, "run_times": ["search over shapes, conformers and spins, with the learned potential OrbMol-v2, 4 runs (2 to 18 atoms): 12 to 48 s each on 4 vCPUs (AMD EPYC, Intel Xeon).", "ωB97X-D3(BJ) relaxations and vibrations, and single points in four functionals, in PySCF, 3 runs (2 to 14 atoms): 8 to 213 s each on 4 vCPUs (AMD EPYC).", "ωB97X-D3(BJ) relaxations and vibrations, and single points in four functionals, in PySCF (18 atoms): 446 s on 8 vCPUs (AMD EPYC).", "search for a reaction's path, with the learned potential OrbMol-v2, 2 runs (20 atoms): 412 to 537 s each on 16 vCPUs (AMD EPYC, Intel Xeon).", "ωB97X-D3(BJ) saddle search and vibrations, and single points in four functionals, in PySCF (20 atoms): 694 s on 8 vCPUs (AMD EPYC).", "CCSD(T) in a triple-zeta basis, and MP2 in that and a quadruple-zeta one, in PySCF, 2 runs (18 to 20 atoms): 1,065 to 2,866 s each on 16 vCPUs (AMD EPYC).", "CCSD(T) in a triple-zeta basis, and MP2 in that and a quadruple-zeta one, in PySCF (14 atoms): 525 s on 8 vCPUs (Intel Xeon).", "CCSD(T) in a triple-zeta basis, and MP2 in that and a quadruple-zeta one, in PySCF, 2 runs (2 to 6 atoms): 4 to 22 s each on 4 vCPUs (AMD EPYC)."]}